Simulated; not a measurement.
{"formula": "La6IrCl11", "space_group": "C2/m", "property": "effective masses", "method": {"name": "r²SCAN+rVV10 without spin–orbit coupling or phonons, as the bare bands' conductivity masses, averaged over each edge's carriers at 300 K", "program": "The DFT code and BoltzTraP2 26.3.1"}, "notes": ["A carrier's mass is the harmonic mean over directions.", "The distance to the next band is the least at one k-point, among the states within 0.1 eV of the edge.", "Values are capped at 50 mₑ. A heavier mass is only rough, and the interpolation's noise can make it far too light.", "Coordinates of k are in the reciprocal axes of the conventional cell."], "caution": "Some of these results are doubtful; see the notes after them.", "values": {"electron_mass_mₑ": 6.1, "electron_masses_by_direction_mₑ": {"at 12° from c": 3.1, "at 12° from the normal to the bc plane": 8.8, "along b": 18}, "electron_density_of_states_mass_mₑ": 7.5, "effective_density_of_conduction_states_at_300_K_per_cm3": 5.2e+20, "conduction_bottom_at": "near k = (0.51, 0, 0.24)", "distance_to_the_next_conduction_band_eV": 0.2, "hole_mass_mₑ": 5.0, "hole_masses_by_direction_mₑ": {"along c": 1.8, "normal to the bc plane": 46, "along b": "over 50"}, "hole_density_of_states_mass_mₑ": 6.3, "effective_density_of_valence_states_at_300_K_per_cm3": 4e+20, "valence_top_at": "zone-boundary point k = (0, 0, 0.5)", "distance_to_the_next_valence_band_eV": 0.15}, "structure": {"cell": {"a": 10.432, "b": 12.922, "c": 7.434, "beta": 94.76}, "sites": [["La", "4i", 0.1938, 0, 0.2372], ["La", "8j", 0.139, 0.1565, 0.769], ["Ir", "2a", 0, 0, 0], ["Cl", "2c", 0, 0, 0.5], ["Cl", "4i", 0.3103, 0, 0.6326], ["Cl", "8j", 0.1235, 0.2187, 0.3628], ["Cl", "8j", 0.1507, 0.356, 0.946]], "relaxed_in": "r²SCAN+rVV10", "starting_structure": "a guess, made by putting other elements into another crystal's structure, and relaxing or resizing it with learned potentials"}, "ground_state": {"method": "r²SCAN+rVV10", "program": "dft", "energy_above_hull_meV_per_atom": 0, "magnetic_order": "none"}, "notes_on_the_results": {"notes": ["Holes, whose edge lies at the zone-boundary point k = (0, 0, 0.5): 1.78 mₑ along c, 45.8 normal to the bc plane and 65 along b, with a harmonic mean of 5.02. Their density-of-states mass, with all bands and valleys, is 6.32 mₑ. At the edge's own wavevector, the next band lies 0.43 eV lower. Among the states within 0.1 eV of the edge, that vertical distance falls to about 0.15 eV.", "The remaining notes are on the crystal's structure and ground state.", "In our tests on compounds of Rh, Ir, Pd, Pt or Au with oxygen or a halogen, so narrow a gap in r²SCAN+rVV10 was typically 45 to 65% narrower than HSE06's, which may itself be too wide."], "on_the_method": {"known_error": "We have no test on bands as narrow as its electrons' and holes', whose masses depend strongly on the functional, and whose real carriers often hop as small polarons."}}, "run_times": {"this_property": ["r²SCAN+rVV10 single point with band energies, 6 runs (18 atoms, 48 k-points): from 13 s (bands at 1 k-point) to 87 s (bands at 320 k-points) on 16 vCPUs, summing to 4.4 min.", "BoltzTraP2, band interpolation and Boltzmann transport (18 atoms, 13 bands, 535 irreducible k-points): 6 s on 4 vCPUs (AMD EPYC).", "Together these used 70 vCPU-minutes."]}}